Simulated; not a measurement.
{"material": "Pa-3 PdSb₂(100) on P4/nmm LaOBr(001)", "family": "metals on semiconductors and insulators", "design": {"substrate": "LaOBr", "film": "PdSb2", "fit": 1}, "method": "One abrupt interface between two stoichiometric slabs in vacuum, at 0 K, with the film strained to the substrate. Indices are on the axes of each space group's standard setting. Each crystal was relaxed beforehand in r²SCAN+rVV10 in VASP. The learned potential PET-MAD ranked its faces and endings, and with D3 chose the arrangement, and but for magnetic metals and some other magnets set the film's thinning and inner displacements and each slab's far face, which DFT holds as they are. r²SCAN+rVV10 in our DFT code (PAW, 480 eV, dipole correction) relaxed up to 6 Å on each side of the interface, and the same atoms of each slab alone, for up to three pairs of endings. The values are those of the pair with the highest work of separation less the cost of its two cuts, which is the potential's less what the bare slabs gain in DFT. Band edges are those of the unstrained bulk crystals in HSE06, plus any spin–orbit shift from r²SCAN in VASP, lined up by the atoms' potentials in each slab's middle, and followed to the interface along any field there.", "check_against_measurements": {"summary": "The barriers were compared with published measurements on 249 pairs, whatever face was measured and with a pair's two barriers related by its measured gap, and were 0.45 eV off for electrons and 0.53 for holes (root mean square), with the largest misses on wide gaps. Their differences between two substrates under one metal beat predicting none, though for electrons only narrowly without the gaps of over 5 eV, but those between two metals on one substrate didn't: they were 0.44 eV off against 0.38, though 70% of those measured at 0.2 eV or more had the right sign. The works were compared with those of 62 pairs, mostly from liquid drops on ceramics or glass and then raised by 28% (the median by which the solid metals' calculated surface energies exceed their liquids' measured surface tensions), and were 0.76 J/m² too high on average, most of all on nitrides, SiC and diamond, and their differences were worse than predicting none (1.04 against 0.54 J/m²). The dipole is unchecked. Where two metals' barriers were calculated to differ by 0.65 eV or more, the measured difference was typically a third of that, so a ranking of metals is the calculation's, and may not hold in real contacts. The 25 electron barriers that were calculated at 0.6 eV or less, with 1.5 eV or more for holes, were 0.5 eV too low on average. About a fifth of the library was added after this comparison: most of its magnets, ordered alloys and semimetals, every crystal of over 24 atoms, and those with Pr, Nd or a noble gas. Eleven electron barriers with those metals, seven of them Cr's, were then 0.77 eV off, or 0.43 without Cr on BN, which was 2.2 eV too low. Three more were stopped unfinished.", "properties": {"electron barrier": {"bar": "missed, with an error in a change of substrate of 0.63 eV, against a bar of 0.40 and 1.31 for predicting no change", "least_change_taken_as_resolved": "0.65 eV"}, "hole barrier": {"bar": "missed, with an error in a change of substrate of 0.80 eV, against a bar of 0.40 and 1.71 for predicting no change", "least_change_taken_as_resolved": "0.8 eV"}}, "failed": {"a barrier's change between two metals on one substrate": "an error of 0.44 eV, against a bar of 0.40 and 0.38 for predicting no change", "work of separation": "an error in a change of 1.04 J/m², against a bar of 0.45 and 0.54 for predicting no change"}}, "known_limit": "Against measurements of liquid metals on crystals with a gap, this method's works of separation did worse than predicting no change. They are those of ideal, clean faces, and can be many times the measured ones, above all on diamond, SiC and nitrides.", "warnings": ["Nothing tests how far the two crystals would react in time, or whether this interface could be grown. Other faces, endings or oxygen contents can give very different values."], "substrate": {"formula": "LaOBr", "space_group": "P4/nmm", "lattice_lengths_A": [4.143, 4.143, 7.401], "face": "(001)", "cells_in_the_ending": 1, "outer_planes_before_relaxing": "Br, La at 1.5 Å, O₂ at 2.7 Å", "on_the_relaxed_bare_face": "each element's outermost atom lies at a depth of 0.0 Å for Br, 1.6 Å for La and 2.8 Å for O", "hse06_gap_eV": 5.02, "r2scan_rvv10_gap_without_spin_orbit_coupling_eV": 4.18, "spin_orbit_coupling_included": true, "bare_ionisation_energy_eV": 7.65, "bare_electron_affinity_eV": 2.63}, "film": {"formula": "PdSb2", "space_group": "Pa-3", "lattice_lengths_A": [6.495, 6.495, 6.495], "face": "(100)", "cells_in_the_ending": 1, "outer_planes_before_relaxing": "Sb₂, Pd₂ at 0.8 Å, Sb₂ at 1.6 Å", "on_the_relaxed_bare_face": "each element's outermost atom lies at a depth of 0.0 Å for Sb and 0.9 Å for Pd", "note": "The lattice lengths are the unstrained crystal's, and the bare levels the strained film's.", "bare_work_function_eV": 4.6}, "fit": "2 cells of PdSb₂(100) on 5 of LaOBr(001), with [01-1] along [120], in 85.8 Å² and 138 atoms; the film is strained by +0.9% and +0.9% in the plane and −0.6% along its normal", "values": {"electron_barrier_eV": 1.89, "hole_barrier_eV": 3.14, "work_of_separation_J_per_m2": 0.23, "shortest_distance_across_A": 3.31, "interface_dipole_eV": 0.08}, "standard_errors": {}, "definitions": {"electron_barrier_eV": "The substrate's conduction edge less the Fermi level.", "hole_barrier_eV": "The Fermi level less the substrate's valence edge.", "work_of_separation_J_per_m2": "The energy to part the interface into two relaxed slabs, with the film still strained.", "shortest_distance_across_A": "The shortest distance between an atom of the substrate and one of the film.", "interface_dipole_eV": "How far joining raises the film's levels against the substrate's, from where a common vacuum level puts them."}, "search": ["the learned potential PET-MAD, with D3's dispersion, relaxed 32 placings, and has a work of separation of 0.27 J/m² for this one", "LaOBr ends, before relaxing and in one cell of its face, in Br, La at 1.5 Å, O₂ at 2.7 Å", "PdSb₂ ends, before relaxing and in one cell of its face, in Sb₂, Pd₂ at 0.8 Å, Sb₂ at 1.6 Å"], "other_endings": [], "bonding": "shortest distance across 3.31 Å (Sb–Br, the film's atom first); contacts within 1.17 times their covalent radii and 0.7 Å of both atoms' shortest: none", "structure": {"cell_A": [[4.143, 8.287, 0.0], [-8.287, 4.143, 0.0], [0.0, 0.0, 48.0]], "symbols": "Br La O O La Br Br La O O La Br Br La O O La Br Br La O O La Br Br La O O La Br Br La O O La Br Br La O O La Br Br La O O La Br Br La O O La Br Br La O O La Br Br La O O La Br Br La O O La Br Br La O O La Br Br La O O La Br Br La O O La Br Sb Sb Pd Pd Sb Sb Sb Sb Pd Pd Sb Sb Sb Sb Pd Pd Sb Sb Sb Sb Pd Pd Sb Sb Sb Sb Pd Pd Sb Sb Sb Sb Pd Pd Sb Sb Sb Sb Pd Pd Sb Sb Sb Sb Pd Pd Sb Sb", "substrate_atoms": 90, "positions_from_the_learned_potential_A": [[-2.07, 4.15, 6.98], [-4.14, 6.22, 8.57], [-4.14, 4.15, 9.76], [-2.07, 6.22, 9.76], [-2.07, 4.15, 10.96], [-4.14, 6.21, 12.46], [-2.07, 4.14, 14.48], [-4.14, 6.21, 15.97], [-4.14, 4.14, 17.17], [-2.07, 6.21, 17.17], [-2.07, 4.14, 18.36], [-4.14, 6.21, 19.86], [-2.07, 4.14, 21.88], [-4.14, 6.2, 23.36], [-4.14, 4.14, 24.61], [-2.07, 6.2, 24.57], [-2.07, 4.13, 25.79], [-4.1, 6.33, 27.37], [-2.07, 8.29, 6.98], [-4.14, 10.36, 8.57], [-4.14, 8.29, 9.76], [-2.07, 10.36, 9.76], [-2.07, 8.29, 10.96], [-4.14, 10.36, 12.46], [-2.07, 8.29, 14.48], [-4.14, 10.36, 15.97], [-4.14, 8.29, 17.17], [-2.07, 10.36, 17.17], [-2.07, 8.29, 18.36], [-4.14, 10.36, 19.86], [-2.07, 8.29, 21.88], [-4.14, 10.37, 23.35], [-4.14, 8.28, 24.54], [-2.07, 10.37, 24.57], [-2.07, 8.29, 25.72], [-4.18, 10.35, 27.26], [-6.22, 4.15, 6.98], [0.0, 2.07, 8.57], [-8.28, 4.15, 9.76], [-6.21, 6.22, 9.76], [-6.21, 4.15, 10.96], [-0.0, 2.07, 12.46], [-6.21, 4.14, 14.48], [-0.0, 2.07, 15.97], [0.0, 0.0, 17.17], [-6.21, 6.21, 17.17], [-6.21, 4.14, 18.36], [-0.0, 2.07, 19.86], [-6.21, 4.14, 21.88], [0.0, 2.07, 23.36], [-8.27, 4.15, 24.57], [-6.2, 6.2, 24.57], [-6.21, 4.15, 25.79], [0.04, 2.05, 27.37], [2.07, 4.15, 6.98], [0.0, 6.22, 8.57], [0.01, 4.15, 9.76], [2.08, 6.22, 9.76], [2.07, 4.15, 10.96], [-0.0, 6.21, 12.46], [2.07, 4.14, 14.48], [-0.0, 6.21, 15.97], [-0.0, 4.14, 17.17], [2.07, 6.21, 17.17], [2.07, 4.14, 18.36], [-0.0, 6.21, 19.86], [2.07, 4.14, 21.88], [-0.0, 6.2, 23.35], [-0.0, 4.13, 24.58], [2.07, 6.21, 24.55], [-6.21, 8.27, 25.72], [-0.02, 6.22, 27.27], [2.07, 8.29, 6.98], [-4.14, 2.07, 8.57], [0.01, 8.29, 9.76], [-2.07, 2.07, 9.76], [2.07, 8.29, 10.96], [-4.14, 2.07, 12.46], [2.07, 8.29, 14.48], [-4.14, 2.07, 15.97], [-0.0, 8.29, 17.17], [-2.07, 2.07, 17.17], [2.07, 8.29, 18.36], [-4.14, 2.07, 19.86], [2.07, 8.29, 21.88], [-4.15, 2.08, 23.36], [0.0, 8.29, 24.54], [-2.07, 2.08, 24.57], [2.07, 8.3, 25.72], [-0.0, 10.26, 27.34], [-6.55, 7.3, 41.02], [-0.94, 0.82, 41.02], [-0.55, 6.9, 40.08], [-2.59, 2.67, 40.09], [-0.57, 4.3, 39.73], [2.04, 6.8, 39.72], [-5.83, 7.58, 38.01], [-0.19, 1.03, 38.01], [-4.22, 5.6, 37.18], [-0.09, 3.59, 37.18], [-2.69, 3.56, 36.42], [-0.08, 6.13, 36.41], [0.88, 3.03, 34.74], [2.47, 8.74, 34.74], [-1.19, 6.68, 34.02], [-3.21, 2.49, 33.98], [-1.27, 4.12, 33.17], [1.38, 6.52, 33.27], [-5.44, 7.72, 31.52], [0.32, 1.11, 31.44], [-3.86, 5.71, 30.95], [0.27, 3.7, 31.01], [-2.18, 3.88, 30.03], [0.52, 6.22, 30.39], [-0.34, 9.37, 41.02], [-3.01, 7.03, 41.02], [-6.76, 4.82, 40.08], [-4.66, 8.89, 40.09], [-2.65, 10.51, 39.73], [-4.17, 4.73, 39.72], [0.39, 9.65, 38.01], [-2.27, 7.25, 38.01], [2.0, 7.67, 37.18], [-2.16, 9.8, 37.18], [-4.76, 9.78, 36.42], [-6.3, 4.06, 36.41], [-1.14, 9.24, 34.74], [-3.76, 6.62, 34.74], [-7.37, 4.62, 34.0], [-5.3, 8.67, 34.05], [-3.34, 10.35, 33.28], [-4.83, 4.47, 33.14], [0.85, 9.92, 31.41], [-1.86, 7.34, 31.49], [2.42, 7.86, 31.04], [-1.72, 9.93, 31.02], [-4.21, 10.08, 30.42], [-5.74, 4.09, 30.02]], "relaxed_positions_A": [[-2.07, 4.15, 6.98], [-4.14, 6.22, 8.57], [-4.14, 4.15, 9.76], [-2.07, 6.22, 9.76], [-2.07, 4.15, 10.96], [-4.14, 6.21, 12.46], [-2.07, 4.14, 14.48], [-4.14, 6.21, 15.97], [-4.14, 4.14, 17.17], [-2.07, 6.21, 17.17], [-2.07, 4.14, 18.36], [-4.14, 6.21, 19.86], [-2.07, 4.14, 21.88], [-4.14, 6.21, 23.37], [-4.14, 4.14, 24.59], [-2.08, 6.21, 24.55], [-2.07, 4.14, 25.78], [-4.11, 6.32, 27.33], [-2.07, 8.29, 6.98], [-4.14, 10.36, 8.57], [-4.14, 8.29, 9.76], [-2.07, 10.36, 9.76], [-2.07, 8.29, 10.96], [-4.14, 10.36, 12.46], [-2.07, 8.29, 14.48], [-4.14, 10.36, 15.97], [-4.14, 8.29, 17.17], [-2.07, 10.36, 17.17], [-2.07, 8.29, 18.36], [-4.14, 10.36, 19.86], [-2.07, 8.29, 21.88], [-4.14, 10.37, 23.37], [-4.15, 8.29, 24.53], [-2.07, 10.37, 24.56], [-2.08, 8.29, 25.73], [-4.19, 10.37, 27.21], [-6.22, 4.15, 6.98], [0.0, 2.07, 8.57], [-8.28, 4.15, 9.76], [-6.21, 6.22, 9.76], [-6.21, 4.15, 10.96], [0.0, 2.07, 12.46], [-6.21, 4.14, 14.48], [0.0, 2.07, 15.97], [0.0, 0.0, 17.17], [-6.21, 6.21, 17.17], [-6.21, 4.14, 18.36], [0.0, 2.07, 19.86], [-6.21, 4.14, 21.88], [-0.0, 2.07, 23.37], [-8.28, 4.15, 24.56], [-6.21, 6.21, 24.56], [-6.21, 4.15, 25.78], [0.04, 2.04, 27.35], [2.07, 4.15, 6.98], [0.0, 6.22, 8.57], [0.01, 4.15, 9.76], [2.08, 6.22, 9.76], [2.07, 4.15, 10.96], [0.0, 6.21, 12.46], [2.07, 4.14, 14.48], [0.0, 6.21, 15.97], [0.0, 4.14, 17.17], [2.07, 6.21, 17.17], [2.07, 4.14, 18.36], [0.0, 6.21, 19.86], [2.07, 4.14, 21.88], [-0.01, 6.21, 23.37], [-0.01, 4.13, 24.57], [2.06, 6.22, 24.54], [-6.21, 8.28, 25.73], [-0.04, 6.22, 27.22], [2.07, 8.29, 6.98], [-4.14, 2.07, 8.57], [0.01, 8.29, 9.76], [-2.07, 2.07, 9.76], [2.07, 8.29, 10.96], [-4.14, 2.07, 12.46], [2.07, 8.29, 14.48], [-4.14, 2.07, 15.97], [0.0, 8.29, 17.17], [-2.07, 2.07, 17.17], [2.07, 8.29, 18.36], [-4.14, 2.07, 19.86], [2.07, 8.29, 21.88], [-4.15, 2.08, 23.37], [-0.0, 8.29, 24.54], [-2.07, 2.08, 24.57], [2.07, 8.3, 25.74], [0.01, 10.29, 27.33], [-6.55, 7.29, 41.09], [-0.94, 0.81, 41.09], [-0.55, 6.89, 40.15], [-2.59, 2.67, 40.16], [-0.57, 4.29, 39.79], [2.04, 6.8, 39.79], [-5.83, 7.57, 38.08], [-0.19, 1.03, 38.07], [-4.21, 5.59, 37.25], [-0.09, 3.58, 37.25], [-2.68, 3.56, 36.48], [-0.08, 6.13, 36.48], [0.89, 3.02, 34.82], [2.47, 8.72, 34.8], [-1.17, 6.67, 34.07], [-3.2, 2.48, 34.04], [-1.24, 4.09, 33.24], [1.38, 6.53, 33.32], [-5.44, 7.74, 31.59], [0.32, 1.09, 31.55], [-3.85, 5.7, 31.08], [0.28, 3.67, 31.07], [-2.17, 3.91, 30.14], [0.56, 6.2, 30.47], [-0.34, 9.37, 41.09], [-3.01, 7.03, 41.09], [-6.76, 4.82, 40.15], [-4.66, 8.88, 40.16], [-2.64, 10.51, 39.79], [-4.17, 4.72, 39.79], [0.39, 9.64, 38.08], [-2.26, 7.24, 38.07], [2.0, 7.66, 37.25], [-2.16, 9.79, 37.25], [-4.76, 9.77, 36.48], [-6.3, 4.05, 36.48], [-1.13, 9.23, 34.81], [-3.75, 6.63, 34.82], [-7.37, 4.61, 34.08], [-5.29, 8.67, 34.11], [-3.32, 10.32, 33.35], [-4.83, 4.51, 33.26], [0.85, 9.93, 31.48], [-1.83, 7.32, 31.53], [2.42, 7.88, 31.07], [-1.71, 9.9, 31.09], [-4.21, 10.09, 30.53], [-5.72, 4.07, 30.17]], "largest_force_eV_per_A": 0.055}, "run_times": ["structure search with the learned potential PET-MAD and D3 (138 atoms): 131 s on 16 vCPUs (Intel Xeon).", "r²SCAN+rVV10 potentials and edges of a bulk crystal in our DFT code (6 atoms): 14 s on 16 vCPUs (Intel Xeon).", "HSE06 band edges of a bulk crystal in our DFT code (6 atoms): 6 s on 16 vCPUs (AMD EPYC).", "r²SCAN+rVV10 relaxation of a slab in our DFT code, 3 runs (48 to 138 atoms): 57 to 1,173 s each on 16 vCPUs (Intel Xeon).", "r²SCAN+rVV10 single point of a slab in our DFT code, 3 runs (48 to 138 atoms): 82 to 1,079 s each on 16 vCPUs (Intel Xeon)."]}